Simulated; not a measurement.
{"material": "C2/m NbAs₂(001) on R3m BaTiO₃(11-20)", "family": "metals on semiconductors and insulators", "design": {"substrate": "BaTiO3 R3m", "film": "NbAs2", "fit": 1}, "method": "One abrupt interface between two stoichiometric slabs in vacuum, at 0 K, with the film strained to the substrate. Indices are on the axes of each space group's standard setting. Each crystal was relaxed beforehand in r²SCAN+rVV10 in VASP. The learned potential PET-MAD ranked its faces and endings, and with D3 chose the arrangement, and but for magnetic metals and some other magnets set the film's thinning and inner displacements and each slab's far face, which DFT holds as they are. r²SCAN+rVV10 in our DFT code (PAW, 480 eV, dipole correction) relaxed up to 6 Å on each side of the interface, and the same atoms of each slab alone, for up to three pairs of endings. The values are those of the pair with the highest work of separation less the cost of its two cuts, which is the potential's less what the bare slabs gain in DFT. Band edges are those of the unstrained bulk crystals in HSE06, plus any spin–orbit shift from r²SCAN in VASP, lined up by the atoms' potentials in each slab's middle, and followed to the interface along any field there.", "check_against_measurements": {"summary": "The barriers were compared with published measurements on 249 pairs, whatever face was measured and with a pair's two barriers related by its measured gap, and were 0.45 eV off for electrons and 0.53 for holes (root mean square), with the largest misses on wide gaps. Their differences between two substrates under one metal beat predicting none, though for electrons only narrowly without the gaps of over 5 eV, but those between two metals on one substrate didn't: they were 0.44 eV off against 0.38, though 70% of those measured at 0.2 eV or more had the right sign. The works were compared with those of 62 pairs, mostly from liquid drops on ceramics or glass and then raised by 28% (the median by which the solid metals' calculated surface energies exceed their liquids' measured surface tensions), and were 0.76 J/m² too high on average, most of all on nitrides, SiC and diamond, and their differences were worse than predicting none (1.04 against 0.54 J/m²). The dipole is unchecked. Where two metals' barriers were calculated to differ by 0.65 eV or more, the measured difference was typically a third of that, so a ranking of metals is the calculation's, and may not hold in real contacts. The 25 electron barriers that were calculated at 0.6 eV or less, with 1.5 eV or more for holes, were 0.5 eV too low on average. About a fifth of the library was added after this comparison: most of its magnets, ordered alloys and semimetals, every crystal of over 24 atoms, and those with Pr, Nd or a noble gas. Eleven electron barriers with those metals, seven of them Cr's, were then 0.77 eV off, or 0.43 without Cr on BN, which was 2.2 eV too low. Three more were stopped unfinished.", "properties": {"electron barrier": {"bar": "missed, with an error in a change of substrate of 0.63 eV, against a bar of 0.40 and 1.31 for predicting no change", "least_change_taken_as_resolved": "0.65 eV"}, "hole barrier": {"bar": "missed, with an error in a change of substrate of 0.80 eV, against a bar of 0.40 and 1.71 for predicting no change", "least_change_taken_as_resolved": "0.8 eV"}}, "failed": {"a barrier's change between two metals on one substrate": "an error of 0.44 eV, against a bar of 0.40 and 0.38 for predicting no change", "work of separation": "an error in a change of 1.04 J/m², against a bar of 0.45 and 0.54 for predicting no change"}}, "known_limit": "Against measurements of liquid metals on crystals with a gap, this method's works of separation did worse than predicting no change. They are those of ideal, clean faces, and can be many times the measured ones, above all on diamond, SiC and nitrides.", "warnings": ["Nothing tests how far the two crystals would react in time, or whether this interface could be grown. Other faces, endings or oxygen contents can give very different values."], "caution": "Some of these results are doubtful; see the notes after them.", "substrate": {"formula": "BaTiO3", "space_group": "R3m", "lattice_lengths_A": [5.654, 5.654, 6.944], "face": "(11-20)", "cells_in_the_ending": 1, "outer_planes_before_relaxing": "O, BaTiO at 1.4 Å, O₂ at 2.8 Å (the cut goes through a plane of O₂, and leaves it partly filled, with O)", "on_the_relaxed_bare_face": "each element's outermost atom lies at a depth of 0.0 Å for O, 1.0 Å for Ba and 1.2 Å for Ti", "hse06_gap_eV": 3.67, "r2scan_rvv10_gap_without_spin_orbit_coupling_eV": 2.6, "spin_orbit_coupling_included": true, "bare_ionisation_energy_eV": 7.01, "bare_electron_affinity_eV": 3.35}, "film": {"formula": "NbAs2", "space_group": "C2/m", "lattice_lengths_A": [9.362, 3.405, 7.82], "face": "(001)", "cells_in_the_ending": 1, "outer_planes_before_relaxing": "Nb, As at 0.6 Å, As at 2.1 Å, Nb at 2.7 Å", "on_the_relaxed_bare_face": "each element's outermost atom lies at a depth of 0.0 Å for As and 0.1 Å for Nb", "note": "The lattice lengths are the unstrained crystal's, and the bare levels the strained film's.", "bare_work_function_eV": 3.81}, "fit": "4 cells of NbAs₂(001) on 3 of BaTiO₃(11-20), with [010] along [0001], in 68.0 Å² and 153 atoms; the film is strained by +4.6% and +2.0% in the plane and −2.1% along its normal", "values": {"electron_barrier_eV": 0.21, "hole_barrier_eV": 3.45, "work_of_separation_J_per_m2": 1.67, "shortest_distance_across_A": 2.01, "interface_dipole_eV": 0.25}, "standard_errors": {"electron_barrier_eV": 0.2, "hole_barrier_eV": 0.2, "interface_dipole_eV": 0.2}, "definitions": {"electron_barrier_eV": "The substrate's conduction edge less the Fermi level.", "hole_barrier_eV": "The Fermi level less the substrate's valence edge.", "work_of_separation_J_per_m2": "The energy to part the interface into two relaxed slabs, with the film still strained.", "shortest_distance_across_A": "The shortest distance between an atom of the substrate and one of the film.", "interface_dipole_eV": "How far joining raises the film's levels against the substrate's, from where a common vacuum level puts them.", "standard_errors": "Rough allowances for tied endings, a field in a slab, charge in r²SCAN's bands or a semimetal's gap on the k-mesh. They aren't statistical, and leave out the method's own error."}, "search": ["the learned potential PET-MAD, with D3's dispersion, relaxed 96 placings of 3 pairs of endings, and has a work of separation of 1.86 J/m² for this one", "BaTiO₃ ends, before relaxing and in one cell of its face, in O, BaTiO at 1.4 Å, O₂ at 2.8 Å (the cut goes through a plane of O₂, and leaves it partly filled, with O)", "NbAs₂ ends, before relaxing and in one cell of its face, in Nb, As at 0.6 Å, As at 2.1 Å, Nb at 2.7 Å"], "other_endings": ["in the same DFT with NbAs₂ ending in As, Nb at 1.9 Å, As at 2.5 Å, which ranks 0.71 J/m² behind: electron barrier 0.29 eV, hole barrier 3.37 eV, dipole +1.49 eV and work of separation 0.95 J/m², with a bare work function of 5.13 eV for NbAs₂ and As–O nearest across (its joined cell's furthest atom, of As, moved 1.91 Å; less sure, for charge in r²SCAN's own bands, a rearranged joined cell and a rearranged bare slab)", "in the same DFT with NbAs₂ ending in As, As at 0.4 Å, Nb at 2.3 Å, As at 2.9 Å, which ranks 1.17 J/m² behind: electron barrier 0.83 eV, hole barrier 2.84 eV, dipole +1.04 eV and work of separation 0.49 J/m², with a bare work function of 5.21 eV for NbAs₂ and As–O nearest across (its joined cell's furthest atom, of As, moved 1.25 Å; less sure, for a rearranged joined cell)"], "bonding": "shortest distance across 2.01 Å (Nb–O, the film's atom first); contacts within 1.17 times their covalent radii and 0.7 Å of both atoms' shortest: Nb–O 10.3 per nm² at 2.01–2.45 Å, As–Ti 1.5 per nm² at 3.25 Å, As–Ba 1.5 per nm² at 3.38 Å", "structure": {"cell_A": [[4.017, 5.664, 0.0], [-7.988, 5.664, 0.0], [0.0, 0.0, 46.08]], "symbols": "O Ba Ti O O O Ba Ti O O O Ba Ti O O O Ba Ti O O O Ba Ti O O O Ba Ti O O O Ba Ti O O O Ba Ti O O O Ba Ti O O O Ba Ti O O O Ba Ti O O O Ba Ti O O O Ba Ti O O O Ba Ti O O O Ba Ti O O O Ba Ti O O O Ba Ti O O O Ba Ti O O O Ba Ti O O O Ba Ti O O O Ba Ti O O As As Nb As As Nb As As Nb As As Nb As As Nb As As Nb As As Nb As As Nb As As Nb As As Nb As As Nb As As Nb As As Nb As As Nb As As Nb As As Nb", "substrate_atoms": 105, "positions_from_the_learned_potential_A": [[-2.01, 9.9, 6.83], [-4.01, 5.64, 7.86], [-1.98, 8.7, 8.08], [-0.03, 8.33, 8.0], [-2.02, 9.82, 9.49], [-2.03, 6.91, 9.34], [0.02, 8.49, 10.86], [-1.93, 5.74, 10.8], [-4.06, 5.61, 10.8], [-2.02, 7.0, 12.22], [-2.02, 9.83, 12.26], [-3.99, 5.66, 13.65], [-1.94, 8.55, 13.65], [-0.05, 8.44, 13.65], [-2.02, 9.83, 15.05], [-2.02, 7.0, 15.08], [0.02, 8.49, 16.48], [-1.95, 5.72, 16.48], [-4.05, 5.6, 16.48], [-2.02, 7.0, 17.87], [-2.02, 9.83, 17.91], [-3.99, 5.66, 19.31], [-1.94, 8.55, 19.31], [-0.05, 8.44, 19.31], [-2.0, 9.84, 20.76], [-2.02, 7.01, 20.81], [-0.02, 8.46, 22.13], [-2.0, 5.73, 22.18], [-4.03, 5.57, 22.18], [-2.02, 6.91, 23.65], [-1.99, 9.78, 23.72], [-3.97, 5.58, 25.12], [-2.11, 8.69, 25.21], [-0.25, 8.27, 25.53], [-2.52, 10.12, 26.42], [1.98, 4.23, 6.83], [4.0, 5.64, 7.86], [2.0, 3.03, 8.08], [-4.03, 8.33, 8.0], [1.97, 4.16, 9.49], [-6.03, 6.91, 9.34], [-3.98, 8.49, 10.86], [-5.93, 5.74, 10.8], [3.94, 5.61, 10.8], [-6.03, 7.0, 12.22], [1.97, 4.17, 12.26], [-3.97, 11.33, 13.65], [-5.94, 8.55, 13.65], [-4.05, 8.44, 13.65], [1.97, 4.17, 15.05], [-6.03, 7.0, 15.08], [-3.98, 8.49, 16.48], [-5.95, 5.72, 16.48], [3.95, 5.6, 16.48], [-6.03, 7.0, 17.87], [1.97, 4.17, 17.91], [-3.97, 11.33, 19.31], [-5.94, 8.55, 19.31], [-4.05, 8.44, 19.31], [1.98, 4.2, 20.72], [-5.99, 7.02, 20.8], [-3.95, 8.47, 22.15], [-5.94, 5.71, 22.12], [3.97, 5.62, 22.15], [-5.92, 6.93, 23.61], [2.02, 4.1, 23.46], [3.95, 5.71, 24.77], [2.0, 2.87, 24.88], [-4.0, 8.22, 25.21], [2.26, 4.25, 26.04], [-2.03, 4.23, 6.83], [-0.0, 5.64, 7.86], [-2.0, 3.03, 8.08], [-0.04, 2.67, 8.0], [-2.03, 4.16, 9.49], [1.97, 6.91, 9.34], [0.0, 2.82, 10.86], [2.07, 5.74, 10.8], [-0.06, 5.61, 10.8], [1.98, 7.0, 12.22], [-2.03, 4.17, 12.26], [0.01, 5.66, 13.65], [-1.95, 2.89, 13.65], [-0.06, 2.77, 13.65], [-2.03, 4.17, 15.05], [1.98, 7.0, 15.08], [0.0, 2.83, 16.48], [2.05, 5.72, 16.48], [-0.05, 5.6, 16.48], [1.98, 7.0, 17.87], [-2.03, 4.17, 17.91], [0.01, 5.66, 19.31], [-1.95, 2.89, 19.31], [-0.06, 2.77, 19.31], [-2.03, 4.15, 20.74], [1.97, 7.0, 20.79], [-0.0, 2.79, 22.04], [1.99, 5.62, 22.05], [-0.04, 5.57, 22.19], [1.87, 6.96, 23.66], [-2.1, 4.16, 23.64], [0.04, 5.58, 24.95], [-1.84, 2.79, 24.8], [0.01, 2.74, 24.83], [-2.03, 3.58, 26.44], [-3.81, 4.44, 39.25], [-2.18, 9.66, 38.86], [-4.56, 4.96, 36.81], [-6.84, 6.58, 36.35], [-1.9, 9.47, 34.77], [-3.2, 4.0, 34.26], [-6.46, 6.33, 32.42], [-4.48, 4.89, 32.06], [-0.71, 8.6, 30.2], [-3.03, 10.17, 29.67], [-4.19, 4.77, 28.32], [-6.43, 6.21, 27.77], [3.2, 5.85, 39.25], [0.81, 5.41, 38.86], [2.45, 6.38, 36.81], [0.17, 8.0, 36.35], [1.09, 5.22, 34.77], [3.81, 5.42, 34.26], [0.55, 7.75, 32.42], [2.54, 6.28, 32.05], [2.3, 4.36, 30.16], [0.1, 6.06, 29.6], [2.85, 6.19, 28.13], [0.55, 7.94, 27.58], [-1.8, 7.27, 39.25], [-4.18, 6.83, 38.86], [-2.55, 7.8, 36.81], [-4.83, 9.42, 36.35], [-3.91, 6.64, 34.77], [-1.19, 6.83, 34.26], [-4.45, 9.16, 32.42], [-2.44, 7.75, 32.07], [-2.72, 5.84, 30.26], [-4.95, 7.41, 29.59], [-2.09, 7.39, 27.98], [-4.41, 9.12, 27.48], [1.19, 3.02, 39.25], [-1.19, 2.58, 38.86], [0.44, 3.55, 36.81], [-1.84, 5.17, 36.35], [-0.92, 2.39, 34.77], [1.8, 2.58, 34.26], [-1.46, 4.92, 32.42], [0.56, 3.5, 32.03], [0.27, 1.53, 30.22], [-2.03, 3.13, 29.79], [0.86, 3.17, 28.15], [-1.45, 4.78, 27.96]], "relaxed_positions_A": [[-2.01, 9.9, 6.83], [-4.01, 5.64, 7.86], [-1.98, 8.7, 8.08], [-0.03, 8.33, 8.0], [-2.02, 9.82, 9.49], [-2.03, 6.91, 9.34], [0.02, 8.49, 10.86], [-1.93, 5.74, 10.8], [-4.06, 5.61, 10.8], [-2.02, 7.0, 12.22], [-2.02, 9.83, 12.26], [-3.99, 5.66, 13.65], [-1.94, 8.55, 13.65], [-0.05, 8.44, 13.65], [-2.02, 9.83, 15.05], [-2.02, 7.0, 15.08], [0.02, 8.49, 16.48], [-1.95, 5.72, 16.48], [-4.05, 5.6, 16.48], [-2.02, 7.0, 17.87], [-2.02, 9.83, 17.91], [-3.99, 5.66, 19.31], [-1.94, 8.55, 19.31], [-0.05, 8.44, 19.31], [-1.98, 9.87, 20.75], [-2.01, 7.03, 20.84], [-0.02, 8.46, 22.12], [-2.02, 5.64, 22.12], [-4.01, 5.6, 22.19], [-2.03, 7.01, 23.8], [-2.0, 9.79, 23.71], [-4.03, 5.51, 25.12], [-2.1, 8.49, 25.0], [-0.34, 8.34, 25.6], [-2.69, 10.16, 26.5], [1.98, 4.23, 6.83], [4.0, 5.64, 7.86], [2.0, 3.03, 8.08], [-4.03, 8.33, 8.0], [1.97, 4.16, 9.49], [-6.03, 6.91, 9.34], [-3.98, 8.49, 10.86], [-5.93, 5.74, 10.8], [3.94, 5.61, 10.8], [-6.03, 7.0, 12.22], [1.97, 4.17, 12.26], [-3.97, 11.33, 13.65], [-5.94, 8.55, 13.65], [-4.05, 8.44, 13.65], [1.97, 4.17, 15.05], [-6.03, 7.0, 15.08], [-3.98, 8.49, 16.48], [-5.95, 5.72, 16.48], [3.95, 5.6, 16.48], [-6.03, 7.0, 17.87], [1.97, 4.17, 17.91], [-3.97, 11.33, 19.31], [-5.94, 8.55, 19.31], [-4.05, 8.44, 19.31], [1.98, 4.23, 20.72], [-5.99, 7.04, 20.79], [-3.96, 8.46, 22.09], [-5.96, 5.7, 22.09], [4.0, 5.64, 22.14], [-5.91, 6.99, 23.62], [2.05, 4.13, 23.49], [3.97, 5.74, 24.75], [2.07, 2.88, 24.86], [-4.03, 8.2, 25.31], [2.34, 4.26, 26.12], [-2.03, 4.23, 6.83], [-0.0, 5.64, 7.86], [-2.0, 3.03, 8.08], [-0.04, 2.67, 8.0], [-2.03, 4.16, 9.49], [1.97, 6.91, 9.34], [0.0, 2.82, 10.86], [2.07, 5.74, 10.8], [-0.06, 5.61, 10.8], [1.98, 7.0, 12.22], [-2.03, 4.17, 12.26], [0.01, 5.66, 13.65], [-1.95, 2.89, 13.65], [-0.06, 2.77, 13.65], [-2.03, 4.17, 15.05], [1.98, 7.0, 15.08], [0.0, 2.83, 16.48], [2.05, 5.72, 16.48], [-0.05, 5.6, 16.48], [1.98, 7.0, 17.87], [-2.03, 4.17, 17.91], [0.01, 5.66, 19.31], [-1.95, 2.89, 19.31], [-0.06, 2.77, 19.31], [-2.01, 4.21, 20.77], [1.97, 7.04, 20.79], [0.02, 2.81, 22.05], [1.98, 5.65, 22.06], [-0.02, 5.59, 22.22], [1.88, 7.01, 23.68], [-2.09, 4.19, 23.64], [0.07, 5.62, 25.0], [-1.79, 2.82, 24.83], [0.05, 2.79, 24.88], [-2.1, 3.71, 26.43], [-3.83, 4.42, 39.34], [-2.2, 9.64, 38.94], [-4.58, 4.94, 36.89], [-6.86, 6.57, 36.44], [-1.92, 9.45, 34.86], [-3.22, 3.98, 34.34], [-6.48, 6.31, 32.5], [-4.46, 4.85, 32.15], [-0.72, 8.61, 30.27], [-3.07, 10.2, 29.79], [-4.25, 4.77, 28.41], [-6.54, 6.15, 27.8], [3.18, 5.83, 39.34], [0.79, 5.4, 38.94], [2.43, 6.36, 36.89], [0.15, 7.98, 36.44], [1.07, 5.2, 34.86], [3.79, 5.4, 34.34], [0.53, 7.73, 32.5], [2.54, 6.25, 32.12], [2.28, 4.35, 30.21], [0.06, 6.07, 29.7], [2.79, 6.18, 28.27], [0.57, 8.01, 27.58], [-1.82, 7.25, 39.34], [-4.2, 6.81, 38.94], [-2.57, 7.78, 36.89], [-4.85, 9.4, 36.44], [-3.93, 6.62, 34.86], [-1.21, 6.81, 34.34], [-4.47, 9.14, 32.5], [-2.43, 7.74, 32.13], [-2.72, 5.81, 30.32], [-5.01, 7.41, 29.62], [-2.09, 7.41, 28.06], [-4.34, 9.25, 27.5], [1.17, 3.0, 39.34], [-1.21, 2.56, 38.94], [0.42, 3.53, 36.89], [-1.86, 5.15, 36.44], [-0.94, 2.37, 34.86], [1.78, 2.57, 34.34], [-1.48, 4.9, 32.5], [0.56, 3.46, 32.1], [0.24, 1.51, 30.32], [-2.05, 3.14, 29.88], [0.78, 3.11, 28.19], [-1.49, 4.78, 28.02]], "largest_force_eV_per_A": 0.051}, "notes_on_the_results": {"warnings": ["BaTiO₃'s bare levels, and so the dipole, are those of its partly filled plane, and may be far from a real surface's. So may the line-up, where the crystals hardly bond.", "The Fermi level has reached r²SCAN's own conduction band, whose carriers hold it back, so the barriers are less sure. The edges are read just behind the relaxed atoms.", "NbAs₂ has few states at its Fermi level, which its faces, strain or doping can therefore move, and it's calculated without spin–orbit coupling.", "The crystals have begun to react or mix, and the values include that. These atoms have lost at least half of their shortest bonds to their own crystal, and are bonded to the other: 1 O of BaTiO₃ (from Ti to Nb)."]}, "run_times": ["structure search with the learned potential PET-MAD and D3 (153 atoms): 519 s on 16 vCPUs (AMD EPYC).", "r²SCAN+rVV10 potentials and edges of a bulk crystal in our DFT code (5 atoms): 8 s on 16 vCPUs (Intel Xeon).", "HSE06 band edges of a bulk crystal in our DFT code (5 atoms): 6 s on 16 vCPUs (AMD EPYC).", "r²SCAN+rVV10 relaxation of a slab in our DFT code, 7 runs (48 to 153 atoms): 41 to 605 s each on 16 vCPUs (AMD EPYC, Intel Xeon).", "r²SCAN+rVV10 single point of a slab in our DFT code, 4 runs (105 to 153 atoms): 115 to 871 s each on 60 vCPUs (AMD EPYC, Intel Xeon).", "r²SCAN+rVV10 single point of a slab in our DFT code, 3 runs (48 atoms): 118 to 180 s each on 16 vCPUs (Intel Xeon)."]}